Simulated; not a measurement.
{"material": "Fm-3m PbS(110) on Pna2₁ LiB₃O₅(100)", "family": "junctions of semiconductors and insulators", "design": {"substrate": "LiB3O5", "film": "PbS", "fit": 1}, "method": "One abrupt interface between two stoichiometric slabs in vacuum, at 0 K, with the film strained to the substrate. Indices are on the axes of each space group's standard setting. Each crystal was relaxed beforehand in r²SCAN+rVV10 in VASP. The learned potential PET-MAD ranked its faces and endings, and with D3 chose the arrangement, and but for magnetic metals and some other magnets set the film's thinning and inner displacements and each slab's far face, which DFT holds as they are. r²SCAN+rVV10 in our DFT code (PAW, 480 eV, dipole correction) relaxed up to 6 Å on each side of the interface, and the same atoms of each slab alone, for up to three pairs of endings. The values are those of the pair with the highest work of separation less the cost of its two cuts, which is the potential's less what the bare slabs gain in DFT. Band edges are those of the unstrained bulk crystals in HSE06, plus any spin–orbit shift, lined up by the atoms' potentials in each slab's middle, and followed to the interface along any field there. The spin–orbit shifts of PbS are HSE06's own, on that build. They're how far the whole zone's edges move, against the mean potential, when the coupling is turned on.", "check_against_measurements": {"summary": "The valence offsets were compared with published measurements on 103 pairs, whatever face was measured, and the conduction offsets on 40, many of them derived from measured gaps. They were 0.91 and 0.93 eV off (root mean square). Half of the valence offsets were within 0.38 eV, but 19 missed by over 1 eV, and the worst by 3.9 eV. Sorted afterwards, those with a face that is said to be made neutral by a partly filled plane, or with a warning of a field, did no better than predicting no change, and those with a gap of over 6 eV were about 1.2 eV off. The work and the dipole are unchecked. About a fifth of the library was added after this comparison: most of its magnets, ordered alloys and semimetals, every crystal of over 24 atoms, and those with Pr, Nd or a noble gas.", "properties": {"valence offset": {"bar": "missed, with a mean error in a change of 0.92 eV, against a bar of 0.35 and 1.76 for predicting no change", "least_change_taken_as_resolved": "0.95 eV"}, "conduction offset": {"bar": "missed, with a mean error in a change of 0.70 eV, against a bar of 0.35 and 1.42 for predicting no change", "least_change_taken_as_resolved": "0.95 eV"}}}, "known_limit": "Our DFT code often warns that a k-mesh, which is shifted off Γ, lacks the crystal's symmetry. For 107 bulk crystals with that warning, the HSE06 gaps were within 0.1 eV of VASP's. Its effect on the slabs is untested.", "warnings": ["Only those faces of LiB₃O₅ that have small cells were tried, so it may have one of lower energy.", "Nothing tests how far the two crystals would react in time, or whether this interface could be grown. Other faces, endings or oxygen contents can give very different values."], "caution": "Some of these results are doubtful; see the notes after them.", "substrate": {"formula": "LiB3O5", "space_group": "Pna2_1", "lattice_lengths_A": [8.302, 7.328, 5.168], "face": "(100)", "cells_in_the_ending": 1, "outer_planes_before_relaxing": "LiO, B at 1.1 Å, O₂ at 1.6 Å, BO at 2.3 Å (the cut goes through a plane of LiO₂, and leaves it partly filled, with LiO)", "on_the_relaxed_bare_face": "each element's outermost atom lies at a depth of 0.0 Å for Li, 0.1 Å for O and 1.0 Å for B", "hse06_gap_eV": 8.42, "r2scan_rvv10_gap_without_spin_orbit_coupling_eV": 7.15, "spin_orbit_coupling_included": false, "bare_ionisation_energy_eV": 8.9, "bare_electron_affinity_eV": 0.49}, "film": {"formula": "PbS", "space_group": "Fm-3m", "lattice_lengths_A": [5.944, 5.944, 5.944], "face": "(110)", "cells_in_the_ending": 1, "outer_planes_before_relaxing": "PbS, PbS at 2.1 Å", "on_the_relaxed_bare_face": "each element's outermost atom lies at a depth of 0.0 Å for Pb and 0.1 Å for S", "note": "The lattice lengths are the unstrained crystal's, and the bare levels the strained film's.", "hse06_gap_eV": 0.3, "r2scan_rvv10_gap_without_spin_orbit_coupling_eV": 0.59, "spin_orbit_coupling_included": true, "bare_ionisation_energy_eV": 4.57, "bare_electron_affinity_eV": 4.27}, "fit": "3 cells of PbS(110) on 2 of LiB₃O₅(100), with [1-1-2] along [010], in 75.7 Å² and 246 atoms; the film is strained by +0.7% and +0.4% in the plane and −0.4% along its normal", "values": {"valence_offset_eV": 4.93, "conduction_offset_eV": -3.19, "work_of_separation_J_per_m2": 0.5, "shortest_distance_across_A": 2.38, "interface_dipole_eV": 0.6, "alignment": "straddling (type I), with the lower conduction edge in PbS and the higher valence edge in PbS"}, "standard_errors": {}, "definitions": {"valence_offset_eV": "The film's valence edge less the substrate's.", "conduction_offset_eV": "The film's conduction edge less the substrate's.", "work_of_separation_J_per_m2": "The energy to part the interface into two relaxed slabs, with the film still strained.", "shortest_distance_across_A": "The shortest distance between an atom of the substrate and one of the film.", "interface_dipole_eV": "How far joining raises the film's levels against the substrate's, from where a common vacuum level puts them."}, "search": ["the learned potential PET-MAD, with D3's dispersion, relaxed 32 placings of 2 pairs of endings, and has a work of separation of 0.64 J/m² for this one", "LiB₃O₅ ends, before relaxing and in one cell of its face, in LiO, B at 1.1 Å, O₂ at 1.6 Å, BO at 2.3 Å (the cut goes through a plane of LiO₂, and leaves it partly filled, with LiO)", "PbS ends, before relaxing and in one cell of its face, in PbS, PbS at 2.1 Å"], "other_endings": ["in the same DFT with LiB₃O₅ ending in O, B at 0.4 Å, BO at 0.7 Å, LiO₂ at 1.2 Å (the cut goes through a plane of O₂, and leaves it partly filled, with O), which ranks 0.08 J/m² behind: valence offset +3.93 eV, conduction offset −4.19 eV, dipole −0.37 eV and work of separation 0.36 J/m², with a bare ionisation energy of 8.87 eV for LiB₃O₅ and S–B nearest across (its joined cell's furthest atom, of O, moved 0.65 Å)"], "bonding": "shortest distance across 2.38 Å (S–Li, the film's atom first); contacts within 1.17 times their covalent radii and 0.7 Å of both atoms' shortest: S–Li 4.0 per nm² at 2.38–2.53 Å, Pb–Li 2.6 per nm² at 3.04–3.16 Å", "structure": {"cell_A": [[0.0, 7.328, 0.0], [-10.336, 0.0, 0.0], [0.0, 0.0, 60.48]], "symbols": "O Li B O O O B B O O B B O O O Li O B B O Li O O O B B O O B B O O O Li O B B O Li O O O B B O O B B O O O Li O B B O Li O O O B B O O B B O O O Li O B B O Li O O O B B O O B B O O O B Li O O Li B O O O B B O O B B O O O Li O B B O Li O O O B B O O B B O O O Li O B B O Li O O O B B O O B B O O O Li O B B O Li O O O B B O O B B O O O Li O B B O Li O O O B B O O B B O O O B Li O Pb S Pb S Pb S Pb S Pb S Pb S Pb S Pb S Pb S Pb S Pb S Pb S Pb S Pb S Pb S Pb S Pb S Pb S Pb S Pb S Pb S Pb S Pb S Pb S Pb S Pb S Pb S Pb S Pb S Pb S Pb S Pb S Pb S", "substrate_atoms": 180, "positions_from_the_learned_potential_A": [[-1.38, 5.81, 7.36], [-2.83, 4.88, 7.58], [-0.55, 6.18, 8.26], [-4.42, 5.59, 8.44], [-0.82, 7.16, 9.27], [-2.86, 4.62, 9.82], [-3.78, 5.57, 9.65], [-5.23, 7.32, 10.37], [-4.08, 6.55, 10.6], [-1.37, 3.0, 10.72], [-2.29, 4.1, 11.04], [-1.44, 1.83, 11.33], [-0.4, 0.89, 11.35], [-1.54, 5.19, 11.73], [-3.35, 3.66, 11.97], [-2.71, 6.78, 12.06], [-2.51, 1.44, 12.12], [-3.36, 2.47, 12.58], [-0.75, 4.88, 12.79], [-5.02, 5.87, 13.2], [-0.0, 0.51, 13.44], [-0.78, 3.7, 13.44], [-4.15, 2.16, 13.66], [-2.94, 6.41, 13.99], [-3.95, 5.49, 14.0], [-4.89, 3.25, 14.35], [-3.95, 4.33, 14.7], [-1.36, 0.67, 14.86], [-2.31, 6.91, 15.22], [-1.37, 1.83, 15.56], [-0.35, 2.75, 15.57], [-1.56, 5.82, 15.87], [-3.37, 0.03, 16.13], [-2.59, 4.15, 16.15], [-2.44, 2.2, 16.37], [-3.34, 1.21, 16.78], [-0.76, 6.12, 16.94], [-5.02, 5.13, 17.34], [-0.01, 3.17, 17.56], [-0.78, 7.3, 17.58], [-4.14, 1.51, 17.84], [-2.94, 4.58, 18.15], [-3.95, 5.5, 18.15], [-4.89, 0.42, 18.5], [-3.95, 6.66, 18.86], [-1.36, 2.99, 19.01], [-2.31, 4.08, 19.37], [-1.37, 1.83, 19.71], [-0.35, 0.92, 19.72], [-1.56, 5.17, 20.02], [-3.37, 3.64, 20.28], [-2.59, 6.84, 20.3], [-2.44, 1.47, 20.52], [-3.34, 2.45, 20.93], [-0.76, 4.88, 21.09], [-5.02, 5.86, 21.5], [-0.01, 0.49, 21.71], [-0.78, 3.69, 21.74], [-4.14, 2.15, 21.99], [-2.94, 6.41, 22.3], [-3.95, 5.49, 22.3], [-4.89, 3.25, 22.65], [-3.95, 4.33, 23.01], [-1.36, 0.67, 23.16], [-2.31, 6.91, 23.52], [-1.37, 1.83, 23.87], [-0.35, 2.75, 23.87], [-1.56, 5.83, 24.21], [-3.36, 0.04, 24.43], [-2.28, 4.09, 23.94], [-2.41, 2.21, 24.69], [-3.31, 1.21, 25.1], [-0.79, 6.12, 25.3], [-5.05, 5.12, 25.74], [-0.2, 3.09, 25.88], [-0.78, 7.31, 25.93], [-4.1, 1.51, 26.16], [-3.08, 4.5, 26.82], [-4.05, 5.48, 26.64], [-4.89, 0.43, 26.81], [-4.0, 6.67, 27.23], [-1.57, 2.83, 27.49], [-2.75, 3.53, 27.71], [-1.27, 1.72, 28.31], [-0.23, 0.92, 28.08], [-3.57, 3.24, 28.78], [-2.06, 1.51, 29.42], [-3.26, 2.18, 29.65], [-8.82, 2.03, 31.37], [-4.04, 1.78, 30.65], [-6.55, 5.81, 7.36], [-8.0, 4.88, 7.58], [-5.72, 6.18, 8.26], [-9.59, 5.59, 8.44], [-5.99, 7.16, 9.27], [-8.03, 4.62, 9.82], [-8.95, 5.57, 9.65], [-0.06, 7.32, 10.37], [-9.25, 6.55, 10.6], [-6.54, 3.0, 10.72], [-7.46, 4.1, 11.04], [-6.61, 1.83, 11.33], [-5.57, 0.89, 11.35], [-6.71, 5.19, 11.73], [-8.52, 3.66, 11.97], [-7.87, 6.78, 12.06], [-7.68, 1.44, 12.12], [-8.53, 2.47, 12.58], [-5.91, 4.88, 12.79], [-10.19, 5.87, 13.2], [-5.17, 0.51, 13.44], [-5.95, 3.7, 13.44], [-9.31, 2.16, 13.66], [-8.1, 6.41, 13.99], [-9.12, 5.49, 14.0], [-10.06, 3.25, 14.35], [-9.11, 4.33, 14.7], [-6.53, 0.67, 14.86], [-7.48, 6.91, 15.22], [-6.53, 1.83, 15.56], [-5.52, 2.75, 15.57], [-6.73, 5.82, 15.87], [-8.53, 0.03, 16.13], [-7.76, 4.15, 16.15], [-7.61, 2.2, 16.37], [-8.51, 1.21, 16.78], [-5.92, 6.12, 16.94], [-10.19, 5.13, 17.34], [-5.18, 3.17, 17.56], [-5.95, 7.3, 17.58], [-9.31, 1.51, 17.84], [-8.1, 4.58, 18.15], [-9.12, 5.5, 18.15], [-10.06, 0.42, 18.5], [-9.11, 6.66, 18.86], [-6.53, 2.99, 19.01], [-7.48, 4.08, 19.37], [-6.53, 1.83, 19.71], [-5.52, 0.92, 19.72], [-6.73, 5.17, 20.02], [-8.53, 3.64, 20.28], [-7.76, 6.84, 20.3], [-7.61, 1.47, 20.52], [-8.51, 2.45, 20.93], [-5.92, 4.88, 21.09], [-10.19, 5.86, 21.5], [-5.18, 0.49, 21.71], [-5.95, 3.69, 21.74], [-9.31, 2.15, 21.99], [-8.1, 6.41, 22.3], [-9.12, 5.49, 22.3], [-10.06, 3.25, 22.65], [-9.11, 4.33, 23.01], [-6.53, 0.67, 23.16], [-7.48, 6.91, 23.52], [-6.53, 1.83, 23.87], [-5.52, 2.75, 23.87], [-6.69, 5.83, 24.18], [-8.52, 0.03, 24.44], [-7.69, 4.15, 24.33], [-7.61, 2.2, 24.65], [-8.5, 1.21, 25.08], [-5.9, 6.14, 25.25], [-10.28, 5.09, 25.75], [-5.1, 3.17, 25.69], [-5.92, 0.0, 25.88], [-9.31, 1.53, 26.13], [-8.1, 4.59, 26.36], [-9.16, 5.52, 26.46], [-10.03, 0.43, 26.83], [-9.09, 6.67, 27.11], [-6.51, 3.02, 27.15], [-7.5, 3.97, 27.4], [-6.24, 2.09, 28.15], [-5.51, 0.99, 28.03], [-7.89, 4.26, 28.67], [-6.75, 2.32, 29.41], [-7.51, 3.45, 29.72], [-5.61, 0.7, 30.14], [-7.88, 3.63, 30.97], [-5.61, 3.04, 53.12], [-4.08, 5.21, 53.05], [-5.71, 6.56, 51.21], [-7.46, 4.09, 51.29], [-5.73, 2.87, 48.92], [-3.89, 5.48, 48.89], [-5.68, 6.6, 46.91], [-7.4, 4.16, 46.91], [-5.68, 2.94, 44.81], [-3.96, 5.38, 44.81], [-5.68, 6.6, 42.72], [-7.4, 4.16, 42.72], [-5.68, 2.94, 40.63], [-3.96, 5.38, 40.63], [-5.68, 6.6, 38.53], [-7.4, 4.16, 38.53], [-5.66, 2.97, 36.5], [-3.97, 5.32, 36.51], [-5.68, 6.62, 34.16], [-7.49, 4.26, 34.26], [-5.52, 3.08, 32.3], [-3.99, 5.38, 32.33], [-9.06, 5.48, 53.12], [-7.53, 0.33, 53.05], [-9.16, 1.68, 51.21], [-0.57, 6.53, 51.29], [-9.18, 5.31, 48.92], [-7.34, 0.59, 48.89], [-9.13, 1.72, 46.91], [-0.51, 6.6, 46.91], [-9.13, 5.38, 44.81], [-7.4, 0.49, 44.81], [-9.13, 1.72, 42.72], [-0.51, 6.6, 42.72], [-9.13, 5.38, 40.63], [-7.4, 0.49, 40.63], [-9.13, 1.72, 38.53], [-0.51, 6.6, 38.53], [-9.12, 5.44, 36.4], [-7.41, 0.48, 36.57], [-9.21, 1.72, 34.41], [-0.51, 6.64, 34.36], [-9.01, 5.38, 32.23], [-7.31, 0.32, 32.1], [-2.17, 0.6, 53.12], [-0.64, 2.77, 53.05], [-2.27, 4.12, 51.21], [-4.01, 1.65, 51.29], [-2.29, 0.43, 48.92], [-0.44, 3.04, 48.89], [-2.24, 4.16, 46.91], [-3.96, 1.72, 46.91], [-2.24, 0.49, 44.81], [-0.51, 2.94, 44.81], [-2.24, 4.16, 42.72], [-3.96, 1.72, 42.72], [-2.24, 0.49, 40.63], [-0.51, 2.94, 40.63], [-2.24, 4.16, 38.53], [-3.96, 1.72, 38.53], [-2.2, 0.47, 36.4], [-0.5, 2.88, 36.48], [-2.23, 4.22, 34.21], [-3.88, 1.71, 34.23], [-2.3, 0.62, 32.17], [-0.52, 2.8, 32.39]], "relaxed_positions_A": [[-1.38, 5.81, 7.36], [-2.83, 4.88, 7.58], [-0.55, 6.18, 8.26], [-4.42, 5.59, 8.44], [-0.82, 7.16, 9.27], [-2.86, 4.62, 9.82], [-3.78, 5.57, 9.65], [-5.23, 7.32, 10.37], [-4.08, 6.55, 10.6], [-1.37, 3.0, 10.72], [-2.29, 4.1, 11.04], [-1.44, 1.83, 11.33], [-0.4, 0.89, 11.35], [-1.54, 5.19, 11.73], [-3.35, 3.66, 11.97], [-2.71, 6.78, 12.06], [-2.51, 1.44, 12.12], [-3.36, 2.47, 12.58], [-0.75, 4.88, 12.79], [-5.02, 5.87, 13.2], [-0.0, 0.51, 13.44], [-0.78, 3.7, 13.44], [-4.15, 2.16, 13.66], [-2.94, 6.41, 13.99], [-3.95, 5.49, 14.0], [-4.89, 3.25, 14.35], [-3.95, 4.33, 14.7], [-1.36, 0.67, 14.86], [-2.31, 6.91, 15.22], [-1.37, 1.83, 15.56], [-0.35, 2.75, 15.57], [-1.56, 5.82, 15.87], [-3.37, 0.03, 16.13], [-2.59, 4.15, 16.15], [-2.44, 2.2, 16.37], [-3.34, 1.21, 16.78], [-0.76, 6.12, 16.94], [-5.02, 5.13, 17.34], [-0.01, 3.17, 17.56], [-0.78, 7.3, 17.58], [-4.14, 1.51, 17.84], [-2.94, 4.58, 18.15], [-3.95, 5.5, 18.15], [-4.89, 0.42, 18.5], [-3.95, 6.66, 18.86], [-1.36, 2.99, 19.01], [-2.31, 4.08, 19.37], [-1.37, 1.83, 19.71], [-0.35, 0.92, 19.72], [-1.56, 5.17, 20.02], [-3.37, 3.64, 20.28], [-2.59, 6.84, 20.3], [-2.44, 1.47, 20.52], [-3.34, 2.45, 20.93], [-0.76, 4.88, 21.09], [-5.02, 5.86, 21.5], [-0.01, 0.49, 21.71], [-0.78, 3.69, 21.74], [-4.14, 2.15, 21.99], [-2.94, 6.41, 22.3], [-3.95, 5.49, 22.3], [-4.89, 3.25, 22.65], [-3.95, 4.33, 23.01], [-1.36, 0.67, 23.16], [-2.31, 6.91, 23.52], [-1.37, 1.83, 23.87], [-0.35, 2.75, 23.87], [-1.58, 5.82, 24.22], [-3.37, 0.04, 24.42], [-2.55, 4.15, 24.36], [-2.42, 2.2, 24.69], [-3.32, 1.2, 25.1], [-0.79, 6.12, 25.3], [-5.06, 5.11, 25.72], [-0.18, 3.09, 25.91], [-0.78, 7.32, 25.91], [-4.12, 1.51, 26.16], [-3.06, 4.49, 26.72], [-4.05, 5.47, 26.62], [-4.91, 0.42, 26.83], [-4.01, 6.65, 27.21], [-1.55, 2.84, 27.45], [-2.74, 3.54, 27.66], [-1.27, 1.74, 28.3], [-0.24, 0.92, 28.06], [-3.56, 3.27, 28.71], [-2.08, 1.54, 29.38], [-3.27, 2.23, 29.63], [-8.85, 2.07, 31.51], [-4.06, 1.86, 30.62], [-6.55, 5.81, 7.36], [-8.0, 4.88, 7.58], [-5.72, 6.18, 8.26], [-9.59, 5.59, 8.44], [-5.99, 7.16, 9.27], [-8.03, 4.62, 9.82], [-8.95, 5.57, 9.65], [-0.06, 7.32, 10.37], [-9.25, 6.55, 10.6], [-6.54, 3.0, 10.72], [-7.46, 4.1, 11.04], [-6.61, 1.83, 11.33], [-5.57, 0.89, 11.35], [-6.71, 5.19, 11.73], [-8.52, 3.66, 11.97], [-7.87, 6.78, 12.06], [-7.68, 1.44, 12.12], [-8.53, 2.47, 12.58], [-5.91, 4.88, 12.79], [-10.19, 5.87, 13.2], [-5.17, 0.51, 13.44], [-5.95, 3.7, 13.44], [-9.31, 2.16, 13.66], [-8.1, 6.41, 13.99], [-9.12, 5.49, 14.0], [-10.06, 3.25, 14.35], [-9.11, 4.33, 14.7], [-6.53, 0.67, 14.86], [-7.48, 6.91, 15.22], [-6.53, 1.83, 15.56], [-5.52, 2.75, 15.57], [-6.73, 5.82, 15.87], [-8.53, 0.03, 16.13], [-7.76, 4.15, 16.15], [-7.61, 2.2, 16.37], [-8.51, 1.21, 16.78], [-5.92, 6.12, 16.94], [-10.19, 5.13, 17.34], [-5.18, 3.17, 17.56], [-5.95, 7.3, 17.58], [-9.31, 1.51, 17.84], [-8.1, 4.58, 18.15], [-9.12, 5.5, 18.15], [-10.06, 0.42, 18.5], [-9.11, 6.66, 18.86], [-6.53, 2.99, 19.01], [-7.48, 4.08, 19.37], [-6.53, 1.83, 19.71], [-5.52, 0.92, 19.72], [-6.73, 5.17, 20.02], [-8.53, 3.64, 20.28], [-7.76, 6.84, 20.3], [-7.61, 1.47, 20.52], [-8.51, 2.45, 20.93], [-5.92, 4.88, 21.09], [-10.19, 5.86, 21.5], [-5.18, 0.49, 21.71], [-5.95, 3.69, 21.74], [-9.31, 2.15, 21.99], [-8.1, 6.41, 22.3], [-9.12, 5.49, 22.3], [-10.06, 3.25, 22.65], [-9.11, 4.33, 23.01], [-6.53, 0.67, 23.16], [-7.48, 6.91, 23.52], [-6.53, 1.83, 23.87], [-5.52, 2.75, 23.87], [-6.71, 5.82, 24.17], [-8.53, 0.02, 24.43], [-7.74, 4.15, 24.39], [-7.61, 2.2, 24.65], [-8.51, 1.21, 25.08], [-5.92, 6.12, 25.25], [-10.27, 5.09, 25.75], [-5.17, 3.14, 25.75], [-5.94, -0.01, 25.87], [-9.3, 1.54, 26.13], [-8.09, 4.59, 26.37], [-9.15, 5.52, 26.47], [-10.04, 0.43, 26.84], [-9.08, 6.67, 27.1], [-6.52, 3.0, 27.17], [-7.52, 3.94, 27.42], [-6.24, 2.07, 28.19], [-5.51, 0.97, 28.03], [-7.98, 4.19, 28.67], [-6.76, 2.3, 29.43], [-7.57, 3.41, 29.76], [-5.63, 0.78, 30.35], [-7.94, 3.62, 30.99], [-5.67, 3.07, 53.17], [-4.14, 5.24, 53.09], [-5.77, 6.59, 51.26], [-7.51, 4.12, 51.34], [-5.79, 2.9, 48.96], [-3.95, 5.51, 48.94], [-5.74, 6.63, 46.95], [-7.46, 4.19, 46.95], [-5.74, 2.96, 44.86], [-4.02, 5.41, 44.86], [-5.74, 6.63, 42.77], [-7.46, 4.19, 42.77], [-5.74, 2.96, 40.67], [-4.02, 5.41, 40.67], [-5.74, 6.63, 38.58], [-7.46, 4.19, 38.58], [-5.7, 3.01, 36.58], [-4.03, 5.34, 36.53], [-5.71, 6.69, 34.24], [-7.53, 4.28, 34.3], [-5.56, 3.17, 32.42], [-4.03, 5.44, 32.36], [-9.11, 5.51, 53.17], [-7.58, 0.36, 53.09], [-9.22, 1.71, 51.26], [-0.62, 6.56, 51.34], [-9.24, 5.34, 48.96], [-7.39, 0.62, 48.94], [-9.18, 1.74, 46.95], [-0.57, 6.63, 46.95], [-9.18, 5.41, 44.86], [-7.46, 0.52, 44.86], [-9.18, 1.74, 42.77], [-0.57, 6.63, 42.77], [-9.18, 5.41, 40.67], [-7.46, 0.52, 40.67], [-9.18, 1.74, 38.58], [-0.57, 6.63, 38.58], [-9.16, 5.48, 36.5], [-7.48, 0.5, 36.57], [-9.26, 1.78, 34.5], [-0.56, 6.68, 34.38], [-9.09, 5.44, 32.32], [-7.36, 0.34, 32.15], [-2.22, 0.62, 53.17], [-0.69, 2.8, 53.09], [-2.33, 4.15, 51.26], [-4.07, 1.67, 51.34], [-2.35, 0.45, 48.96], [-0.5, 3.06, 48.94], [-2.29, 4.19, 46.95], [-4.02, 1.74, 46.95], [-2.29, 0.52, 44.86], [-0.57, 2.96, 44.86], [-2.29, 4.19, 42.77], [-4.02, 1.74, 42.77], [-2.29, 0.52, 40.67], [-0.57, 2.96, 40.67], [-2.29, 4.19, 38.58], [-4.02, 1.74, 38.58], [-2.26, 0.51, 36.5], [-0.57, 2.9, 36.51], [-2.27, 4.29, 34.27], [-3.93, 1.75, 34.27], [-2.29, 0.67, 32.3], [-0.57, 2.86, 32.41]], "largest_force_eV_per_A": 0.119}, "notes_on_the_results": {"warnings": ["LiB₃O₅'s bare levels, and so the dipole, are those of its partly filled plane, and may be far from a real surface's. So may the line-up, where the crystals hardly bond.", "Spin–orbit coupling may close or invert PbS's gap, so its edges may be out by a few tenths of an eV.", "The joined cell has rearranged, moving an atom of Li in LiB₃O₅ by 2.6 Å, and another search could end elsewhere.", "The crystals have begun to react or mix, and the values include that. These atoms have lost at least half of their shortest bonds to their own crystal, and are bonded to the other: 1 Li of LiB₃O₅ (from O to S).", "Alone, the slab of LiB₃O₅ has rearranged, moving an atom of Li by 1.2 Å. Its bare levels are that slab's, and the work is measured against it.", "The comparison with measurements had no search of the whole zone, and took every spin–orbit shift from r²SCAN, so it doesn't test how the edges of PbS are found here."]}, "run_times": ["structure search with the learned potential PET-MAD and D3 (246 atoms): 1,135 s on 16 vCPUs (AMD EPYC).", "r²SCAN+rVV10 potentials and edges of a bulk crystal in our DFT code, 2 runs (2 to 36 atoms): 5 to 8 s each on 16 vCPUs (AMD EPYC).", "HSE06 band edges of a bulk crystal in our DFT code (36 atoms): 11 s on 60 vCPUs (AMD EPYC).", "HSE06 band edges of a bulk crystal in our DFT code (2 atoms): 8 s on 16 vCPUs (AMD EPYC).", "r²SCAN+rVV10 relaxation of a slab in our DFT code, 5 runs (66 to 246 atoms): 55 to 2,594 s each on 16 vCPUs (AMD EPYC, Intel Xeon).", "r²SCAN+rVV10 single point of a slab in our DFT code, 5 runs (66 to 246 atoms): 45 to 337 s each on 16 vCPUs (AMD EPYC, Intel Xeon).", "HSE06 band edges of LiB₃O₅, at listed points and over the zone, in our DFT code (36 atoms): 24 s on 16 vCPUs (AMD EPYC).", "HSE06 band edges of PbS, at listed points and over the zone, in our DFT code (2 atoms): 9 s on 16 vCPUs (AMD EPYC).", "HSE06 band edges of PbS over the zone, without and with spin–orbit coupling, each started from r²SCAN, in our DFT code (2 atoms): 54 s on 16 vCPUs (Intel Xeon)."]}